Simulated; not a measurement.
{"material": "F-43m BP(110) on Pnma LaRhO₃(100)", "family": "junctions of semiconductors and insulators", "design": {"substrate": "LaRhO3", "film": "BP", "fit": 1}, "method": "One abrupt interface between two stoichiometric slabs in vacuum, at 0 K, with the film strained to the substrate. Indices are on the axes of each space group's standard setting. Each crystal was relaxed beforehand in r²SCAN+rVV10 in VASP. The learned potential PET-MAD ranked its faces and endings, and with D3 chose the arrangement, and but for magnetic metals and some other magnets set the film's thinning and inner displacements and each slab's far face, which DFT holds as they are. r²SCAN+rVV10 in our DFT code (PAW, 480 eV, dipole correction) relaxed up to 6 Å on each side of the interface, and the same atoms of each slab alone, for up to three pairs of endings. The values are those of the pair with the highest work of separation less the cost of its two cuts, which is the potential's less what the bare slabs gain in DFT. Band edges are those of the unstrained bulk crystals in HSE06, plus any spin–orbit shift from r²SCAN in VASP, lined up by the atoms' potentials in each slab's middle, and followed to the interface along any field there.", "check_against_measurements": {"summary": "The valence offsets were compared with published measurements on 103 pairs, whatever face was measured, and the conduction offsets on 40, many of them derived from measured gaps. They were 0.91 and 0.93 eV off (root mean square). Half of the valence offsets were within 0.38 eV, but 19 missed by over 1 eV, and the worst by 3.9 eV. Sorted afterwards, those with a face that is said to be made neutral by a partly filled plane, or with a warning of a field, did no better than predicting no change, and those with a gap of over 6 eV were about 1.2 eV off. The work and the dipole are unchecked. About a fifth of the library was added after this comparison: most of its magnets, ordered alloys and semimetals, every crystal of over 24 atoms, and those with Pr, Nd or a noble gas.", "properties": {"valence offset": {"bar": "missed, with a mean error in a change of 0.92 eV, against a bar of 0.35 and 1.76 for predicting no change", "least_change_taken_as_resolved": "0.95 eV"}, "conduction offset": {"bar": "missed, with a mean error in a change of 0.70 eV, against a bar of 0.35 and 1.42 for predicting no change", "least_change_taken_as_resolved": "0.95 eV"}}}, "known_limit": "Our DFT code often warns that a k-mesh, which is shifted off Γ, lacks the crystal's symmetry. For 107 bulk crystals with that warning, the HSE06 gaps were within 0.1 eV of VASP's. Its effect on the slabs is untested.", "warnings": ["Nothing tests how far the two crystals would react in time, or whether this interface could be grown. Other faces, endings or oxygen contents can give very different values."], "caution": "Some of these results are doubtful; see the notes after them.", "substrate": {"formula": "LaRhO3", "space_group": "Pnma", "lattice_lengths_A": [5.721, 7.881, 5.514], "face": "(100)", "cells_in_the_ending": 1, "outer_planes_before_relaxing": "O, O at 0.6 Å, LaO at 1.5 Å, Rh₂O at 1.8 Å (the cut goes through a plane of O₂, and leaves it partly filled, with O)", "on_the_relaxed_bare_face": "each element's outermost atom lies at a depth of 0.0 Å for O, 0.8 Å for La and 1.1 Å for Rh", "hse06_gap_eV": 2.15, "r2scan_rvv10_gap_without_spin_orbit_coupling_eV": 0.87, "spin_orbit_coupling_included": true, "bare_ionisation_energy_eV": 6.24, "bare_electron_affinity_eV": 4.09}, "film": {"formula": "BP", "space_group": "F-43m", "lattice_lengths_A": [4.527, 4.527, 4.527], "face": "(110)", "cells_in_the_ending": 1, "outer_planes_before_relaxing": "BP, BP at 1.6 Å", "on_the_relaxed_bare_face": "each element's outermost atom lies at a depth of 0.0 Å for P and 0.5 Å for B", "note": "The lattice lengths are the unstrained crystal's, and the bare levels the strained film's.", "hse06_gap_eV": 1.95, "r2scan_rvv10_gap_without_spin_orbit_coupling_eV": 1.38, "spin_orbit_coupling_included": false, "bare_ionisation_energy_eV": 6.09, "bare_electron_affinity_eV": 4.14}, "fit": "3 cells of BP(110) on 1 of LaRhO₃(100), with [1-1-2] along [001], in 43.5 Å² and 164 atoms; the film is strained by +0.5% and −0.5% in the plane and +0.1% along its normal", "values": {"valence_offset_eV": 1.44, "conduction_offset_eV": 1.24, "work_of_separation_J_per_m2": 3.26, "shortest_distance_across_A": 1.42, "interface_dipole_eV": 1.29, "alignment": "staggered (type II), with the lower conduction edge in LaRhO₃ and the higher valence edge in BP"}, "standard_errors": {}, "definitions": {"valence_offset_eV": "The film's valence edge less the substrate's.", "conduction_offset_eV": "The film's conduction edge less the substrate's.", "work_of_separation_J_per_m2": "The energy to part the interface into two relaxed slabs, with the film still strained.", "shortest_distance_across_A": "The shortest distance between an atom of the substrate and one of the film.", "interface_dipole_eV": "How far joining raises the film's levels against the substrate's, from where a common vacuum level puts them."}, "search": ["the learned potential PET-MAD, with D3's dispersion, relaxed 48 placings of 2 pairs of endings, and has a work of separation of 3.23 J/m² for this one", "LaRhO₃ ends, before relaxing and in one cell of its face, in O, O at 0.6 Å, LaO at 1.5 Å, Rh₂O at 1.8 Å (the cut goes through a plane of O₂, and leaves it partly filled, with O)", "BP ends, before relaxing and in one cell of its face, in BP, BP at 1.6 Å"], "other_endings": ["in the same DFT with LaRhO₃ ending in O₂, LaO at 0.9 Å, Rh₂O at 1.2 Å, La at 1.5 Å, which ranks 0.22 J/m² behind: valence offset +1.16 eV, conduction offset +0.96 eV, dipole +1.69 eV and work of separation 2.93 J/m², with a bare ionisation energy of 5.56 eV for LaRhO₃ and B–O nearest across (its joined cell's furthest atom, of O, moved 1.22 Å; less sure, for states deep in a bare slab's gap and a rearranged joined cell)"], "bonding": "shortest distance across 1.42 Å (B–O, the film's atom first); contacts within 1.17 times their covalent radii and 0.7 Å of both atoms' shortest: B–O 6.9 per nm² at 1.42–1.48 Å, P–Rh 4.6 per nm² at 2.35–2.41 Å, P–La 4.6 per nm² at 2.87–3.10 Å", "structure": {"cell_A": [[5.514, 0.0, 0.0], [0.0, 7.881, 0.0], [0.0, 0.0, 57.6]], "symbols": "O O La O Rh Rh O La O O O O La O Rh Rh O La O O O O La O Rh Rh O La O O O O La O Rh Rh O La O O O O La O Rh Rh O La O O O O La O Rh Rh O La O O O O La O Rh Rh O La O O O O La O Rh Rh O La O O B P B P B P B P B P B P B P B P B P B P B P B P B P B P B P B P B P B P B P B P B P B P B P B P B P B P B P B P B P B P B P B P B P B P B P B P B P B P B P B P B P B P", "substrate_atoms": 80, "positions_from_the_learned_potential_A": [[0.77, 3.78, 6.62], [4.55, 7.87, 6.63], [5.41, 5.77, 7.44], [2.49, 1.83, 7.31], [2.89, 7.81, 7.7], [2.44, 3.7, 7.76], [3.09, 5.75, 7.74], [5.45, 1.83, 7.71], [1.23, 4.51, 9.06], [1.07, 7.5, 8.71], [4.05, 3.39, 9.12], [3.78, 0.3, 9.44], [2.69, 5.98, 10.22], [0.59, 1.95, 10.18], [0.02, 0.0, 10.44], [0.02, 3.88, 10.48], [5.0, 5.88, 10.59], [2.87, 2.02, 10.8], [1.66, 4.33, 11.66], [1.66, 7.54, 11.63], [4.44, 3.55, 12.19], [4.44, 0.39, 12.19], [0.08, 5.91, 12.99], [2.22, 1.97, 13.21], [2.76, 0.0, 13.34], [2.76, 3.94, 13.34], [3.29, 5.91, 13.47], [5.43, 1.97, 13.69], [1.08, 4.33, 14.48], [1.08, 7.49, 14.48], [3.83, 3.55, 15.05], [3.83, 0.39, 15.05], [2.67, 5.91, 15.85], [0.54, 1.97, 16.07], [0.0, 0.0, 16.2], [0.0, 3.94, 16.2], [4.98, 5.91, 16.33], [2.84, 1.97, 16.55], [1.68, 4.33, 17.35], [1.68, 7.49, 17.35], [4.44, 3.55, 17.91], [4.44, 0.39, 17.91], [0.08, 5.91, 18.71], [2.22, 1.97, 18.93], [2.76, 0.0, 19.06], [2.76, 3.94, 19.06], [3.29, 5.91, 19.19], [5.43, 1.97, 19.41], [1.08, 4.33, 20.21], [1.08, 7.49, 20.21], [3.83, 3.55, 20.77], [3.83, 0.39, 20.77], [2.67, 5.91, 21.57], [0.54, 1.97, 21.79], [0.0, 0.0, 21.92], [0.0, 3.94, 21.92], [4.98, 5.91, 22.05], [2.84, 1.97, 22.27], [1.68, 4.33, 23.07], [1.68, 7.49, 23.07], [4.4, 3.59, 23.63], [4.44, 0.37, 23.64], [0.11, 5.86, 24.44], [2.32, 2.0, 24.81], [2.77, 7.84, 24.76], [2.78, 4.03, 24.82], [3.32, 5.94, 24.84], [5.5, 1.98, 24.9], [1.22, 4.37, 26.2], [1.11, 7.46, 25.91], [3.93, 3.99, 26.51], [3.82, 0.11, 26.59], [2.6, 6.01, 27.3], [0.24, 1.95, 27.21], [0.04, 0.06, 27.78], [0.13, 3.77, 28.0], [0.1, 5.86, 28.6], [2.76, 2.04, 27.33], [1.83, 0.26, 28.77], [4.05, 3.06, 29.01], [3.95, 1.08, 50.51], [2.26, 0.31, 50.98], [1.39, 0.94, 49.26], [5.09, 0.27, 49.24], [4.14, 0.95, 47.63], [2.3, 0.29, 47.64], [1.39, 0.94, 46.04], [5.06, 0.28, 46.04], [4.14, 0.94, 44.43], [2.3, 0.28, 44.43], [1.39, 0.94, 42.83], [5.06, 0.28, 42.83], [4.14, 0.94, 41.23], [2.3, 0.28, 41.23], [1.39, 0.94, 39.63], [5.06, 0.28, 39.63], [4.14, 0.94, 38.02], [2.3, 0.28, 38.02], [1.39, 0.94, 36.42], [5.06, 0.28, 36.42], [4.14, 0.94, 34.81], [2.3, 0.29, 34.82], [1.39, 0.95, 33.22], [5.06, 0.28, 33.2], [4.11, 0.97, 31.61], [2.3, 0.29, 31.63], [1.37, 0.89, 30.0], [5.06, 0.25, 30.06], [0.27, 3.7, 50.51], [4.1, 2.93, 50.98], [3.23, 3.57, 49.26], [1.41, 2.9, 49.24], [0.47, 3.57, 47.63], [4.14, 2.91, 47.64], [3.22, 3.57, 46.04], [1.38, 2.91, 46.04], [0.47, 3.57, 44.43], [4.14, 2.91, 44.43], [3.22, 3.57, 42.83], [1.38, 2.91, 42.83], [0.47, 3.57, 41.23], [4.14, 2.91, 41.23], [3.22, 3.57, 39.63], [1.38, 2.91, 39.63], [0.47, 3.57, 38.02], [4.14, 2.91, 38.02], [3.22, 3.57, 36.42], [1.38, 2.91, 36.42], [0.47, 3.57, 34.82], [4.14, 2.91, 34.84], [3.23, 3.58, 33.26], [1.39, 2.91, 33.21], [0.47, 3.57, 31.61], [4.14, 2.91, 31.68], [3.28, 3.61, 30.08], [1.36, 2.97, 29.95], [2.11, 6.33, 50.51], [0.42, 5.56, 50.98], [5.07, 6.2, 49.26], [3.25, 5.52, 49.24], [2.3, 6.2, 47.63], [0.46, 5.54, 47.64], [5.06, 6.2, 46.04], [3.22, 5.54, 46.04], [2.3, 6.2, 44.43], [0.46, 5.54, 44.43], [5.06, 6.2, 42.83], [3.22, 5.54, 42.83], [2.3, 6.2, 41.23], [0.46, 5.54, 41.23], [5.06, 6.2, 39.63], [3.22, 5.54, 39.63], [2.3, 6.2, 38.02], [0.46, 5.54, 38.02], [5.06, 6.2, 36.42], [3.22, 5.54, 36.42], [2.31, 6.2, 34.83], [0.47, 5.54, 34.81], [5.07, 6.19, 33.19], [3.23, 5.55, 33.25], [2.32, 6.2, 31.66], [0.5, 5.52, 31.59], [5.09, 6.17, 29.96], [3.25, 5.54, 30.13]], "relaxed_positions_A": [[0.77, 3.78, 6.62], [4.55, 7.87, 6.63], [5.41, 5.77, 7.44], [2.49, 1.83, 7.31], [2.89, 7.81, 7.7], [2.44, 3.7, 7.76], [3.09, 5.75, 7.74], [5.45, 1.83, 7.71], [1.23, 4.51, 9.06], [1.07, 7.5, 8.71], [4.05, 3.39, 9.12], [3.78, 0.3, 9.44], [2.69, 5.98, 10.22], [0.59, 1.95, 10.18], [0.02, 0.0, 10.44], [0.02, 3.88, 10.48], [5.0, 5.88, 10.59], [2.87, 2.02, 10.8], [1.66, 4.33, 11.66], [1.66, 7.54, 11.63], [4.44, 3.55, 12.19], [4.44, 0.39, 12.19], [0.08, 5.91, 12.99], [2.22, 1.97, 13.21], [2.76, 0.0, 13.34], [2.76, 3.94, 13.34], [3.29, 5.91, 13.47], [5.43, 1.97, 13.69], [1.08, 4.33, 14.48], [1.08, 7.49, 14.48], [3.83, 3.55, 15.05], [3.83, 0.39, 15.05], [2.67, 5.91, 15.85], [0.54, 1.97, 16.07], [0.0, 0.0, 16.2], [0.0, 3.94, 16.2], [4.98, 5.91, 16.33], [2.84, 1.97, 16.55], [1.68, 4.33, 17.35], [1.68, 7.49, 17.35], [4.44, 3.55, 17.91], [4.44, 0.39, 17.91], [0.08, 5.91, 18.71], [2.22, 1.97, 18.93], [2.76, 0.0, 19.06], [2.76, 3.94, 19.06], [3.29, 5.91, 19.19], [5.43, 1.97, 19.41], [1.08, 4.33, 20.21], [1.08, 7.49, 20.21], [3.83, 3.55, 20.77], [3.83, 0.39, 20.77], [2.67, 5.91, 21.57], [0.54, 1.97, 21.79], [0.0, 0.0, 21.92], [0.0, 3.94, 21.92], [4.98, 5.91, 22.05], [2.84, 1.97, 22.27], [1.68, 4.33, 23.07], [1.68, 7.49, 23.07], [4.42, 3.57, 23.6], [4.44, 0.38, 23.62], [0.14, 5.82, 24.5], [2.35, 1.99, 24.79], [2.78, 7.84, 24.75], [2.8, 4.03, 24.8], [3.35, 5.94, 24.82], [5.51, 1.96, 24.94], [1.34, 4.39, 26.25], [1.14, 7.46, 25.91], [4.08, 3.91, 26.34], [3.88, 0.16, 26.52], [2.7, 6.06, 27.35], [0.31, 1.96, 27.23], [0.09, 0.06, 27.77], [0.2, 3.79, 28.03], [0.1, 5.86, 28.59], [2.81, 2.07, 27.36], [1.86, 0.25, 28.76], [4.09, 3.14, 28.99], [3.97, 1.1, 50.53], [2.28, 0.33, 51.0], [1.41, 0.97, 49.28], [5.1, 0.29, 49.26], [4.16, 0.97, 47.65], [2.32, 0.31, 47.66], [1.4, 0.97, 46.06], [5.08, 0.31, 46.05], [4.16, 0.97, 44.45], [2.32, 0.31, 44.45], [1.4, 0.97, 42.85], [5.08, 0.31, 42.85], [4.16, 0.97, 41.25], [2.32, 0.31, 41.25], [1.4, 0.97, 39.64], [5.08, 0.31, 39.64], [4.16, 0.97, 38.04], [2.32, 0.31, 38.04], [1.4, 0.97, 36.44], [5.08, 0.31, 36.44], [4.16, 0.96, 34.82], [2.32, 0.31, 34.84], [1.4, 0.98, 33.23], [5.08, 0.29, 33.21], [4.13, 0.98, 31.61], [2.31, 0.32, 31.65], [1.39, 0.91, 29.99], [5.08, 0.26, 30.05], [0.29, 3.73, 50.53], [4.12, 2.96, 51.0], [3.25, 3.6, 49.28], [1.43, 2.92, 49.26], [0.48, 3.6, 47.65], [4.16, 2.94, 47.66], [3.24, 3.59, 46.06], [1.4, 2.93, 46.05], [0.48, 3.59, 44.45], [4.16, 2.93, 44.45], [3.24, 3.59, 42.85], [1.4, 2.93, 42.85], [0.48, 3.59, 41.25], [4.16, 2.93, 41.25], [3.24, 3.59, 39.64], [1.4, 2.93, 39.64], [0.48, 3.59, 38.04], [4.16, 2.93, 38.04], [3.24, 3.59, 36.44], [1.4, 2.93, 36.44], [0.48, 3.6, 34.83], [4.16, 2.93, 34.85], [3.25, 3.6, 33.27], [1.41, 2.93, 33.23], [0.5, 3.59, 31.61], [4.15, 2.92, 31.7], [3.32, 3.64, 30.08], [1.39, 2.97, 29.96], [2.13, 6.36, 50.53], [0.44, 5.59, 51.0], [5.09, 6.22, 49.28], [3.27, 5.55, 49.26], [2.32, 6.22, 47.65], [0.48, 5.56, 47.66], [5.08, 6.22, 46.06], [3.24, 5.56, 46.05], [2.32, 6.22, 44.45], [0.48, 5.56, 44.45], [5.08, 6.22, 42.85], [3.24, 5.56, 42.85], [2.32, 6.22, 41.25], [0.48, 5.56, 41.25], [5.08, 6.22, 39.64], [3.24, 5.56, 39.64], [2.32, 6.22, 38.04], [0.48, 5.56, 38.04], [5.08, 6.22, 36.44], [3.24, 5.56, 36.44], [2.33, 6.22, 34.85], [0.49, 5.56, 34.83], [5.09, 6.21, 33.21], [3.25, 5.57, 33.26], [2.33, 6.23, 31.68], [0.51, 5.55, 31.6], [5.11, 6.18, 29.95], [3.24, 5.58, 30.13]], "largest_force_eV_per_A": 0.075}, "notes_on_the_results": {"warnings": ["The slab of LaRhO₃ carries a field, by which its levels are put 0.20 eV lower at the interface than in its middle. The values are less sure for that.", "LaRhO₃'s bare levels, and so the dipole, are those of its partly filled plane, and may be far from a real surface's. So may the line-up, where the crystals hardly bond.", "Alone, the slab of LaRhO₃ has rearranged, moving an atom of O by 1.3 Å. Its bare levels are that slab's, and the work is measured against it."]}, "run_times": ["structure search with the learned potential PET-MAD and D3 (164 atoms): 657 s on 16 vCPUs (AMD EPYC).", "r²SCAN+rVV10 potentials and edges of a bulk crystal in our DFT code, 2 runs (2 to 20 atoms): 6 s each on 16 vCPUs (AMD EPYC, Intel Xeon).", "HSE06 band edges of a bulk crystal in our DFT code (20 atoms): 7 s on 60 vCPUs (AMD EPYC).", "HSE06 band edges of a bulk crystal in our DFT code (2 atoms): 7 s on 16 vCPUs (Intel Xeon).", "r²SCAN+rVV10 relaxation of a slab in our DFT code, 5 runs (80 to 164 atoms): 34 to 440 s each on 16 vCPUs (AMD EPYC, Intel Xeon).", "r²SCAN+rVV10 single point of a slab in our DFT code, 5 runs (80 to 164 atoms): 40 to 340 s each on 16 vCPUs (AMD EPYC, Intel Xeon)."]}